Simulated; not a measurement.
{"series": "Pb at the Σ9 (221)[1-10] symmetric tilt boundary of fcc metals", "what_changes": "the host", "about": "These values are gathered from the members' own records, and the series may have further members that aren't given here. A pair of members is compared in the methods that have both. The methods disagree on it if two put it in opposite orders, each by more than any stated margin, and it's otherwise too close to tell if one is within that margin. Signs are counted likewise. A percentage is null where the mean size is within the margin. Agreement between methods doesn't show that they're right.", "quantities": [{"quantity": "segregation energy, in eV: the guest's lowest form at the boundary less its lowest in the bulk, so negative where it's bound", "methods_and_checks": [{"for": ["Al", "Cu", "Au"], "about": "r²SCAN relaxations, from a learned potential's search, with the other methods as single points on those structures, scaled to their own lattices. They're at 0 K, with one guest in a small periodic cell. In our tests on 14 cases in metals, twice the area moved the lowest segregation energy by 0.04 eV on average (6% of the mean size, and at most 0.20 eV), and the change in the work of separation by 0.05 eV on average (5% of the mean size, and at most 0.39 eV). Harder searches on other potentials found a form over 0.05 eV lower, in the bulk or at the boundary, in none of 40 random cases, and on the faces in 1 of 40. This sort missed its lab check, of segregation energies in metals. Differences between guests' enthalpies in one metal were off by 0.43 eV, or 139% of their measured size. The median of three of our higher-energy boundaries stood for a polycrystal. Ours is the lowest site's energy at 0 K, while a measurement is made hot, and averages over many sites."}, {"for": ["Ni"], "about": "In our tests on 14 cases in metals, twice the area moved the lowest segregation energy by 0.04 eV on average (6% of the mean size, and at most 0.20 eV), and the change in the work of separation by 0.05 eV on average (5% of the mean size, and at most 0.39 eV). Harder searches on other potentials found a form over 0.05 eV lower, in the bulk or at the boundary, in none of 40 random cases, and on the faces in 1 of 40. This sort missed its lab check, of segregation energies in metals. Differences between guests' enthalpies in one metal were off by 0.43 eV, or 139% of their measured size. The median of three of our higher-energy boundaries stood for a polycrystal. Ours is the lowest site's energy at 0 K, while a measurement is made hot, and averages over many sites."}], "members": [{"member": "Al", "r²SCAN": -0.76, "PBEsol": -0.65, "RPBE": -0.67}, {"member": "Ni"}, {"member": "Cu", "r²SCAN": -0.54, "PBEsol": -0.58, "RPBE": -0.48}, {"member": "Au", "r²SCAN": -0.53, "PBEsol": -0.61, "RPBE": -0.45}]}, {"quantity": "change in the ideal work of separation, in eV for each guest, when the boundary is parted into two free faces, with the guest in its lowest form on or just under either face", "methods_and_checks": [{"for": ["Al", "Cu", "Au"], "about": "r²SCAN relaxations, from a learned potential's search, with the other methods as single points on those structures, scaled to their own lattices. They're at 0 K, with one guest in a small periodic cell. In our tests on 14 cases in metals, twice the area moved the lowest segregation energy by 0.04 eV on average (6% of the mean size, and at most 0.20 eV), and the change in the work of separation by 0.05 eV on average (5% of the mean size, and at most 0.39 eV). Harder searches on other potentials found a form over 0.05 eV lower, in the bulk or at the boundary, in none of 40 random cases, and on the faces in 1 of 40. This sort passed its lab check, of the sign of a guest's effect on cohesion in metals. Most of those measurements are loose, and the size of the change is unchecked."}, {"for": ["Ni"], "about": "In our tests on 14 cases in metals, twice the area moved the lowest segregation energy by 0.04 eV on average (6% of the mean size, and at most 0.20 eV), and the change in the work of separation by 0.05 eV on average (5% of the mean size, and at most 0.39 eV). Harder searches on other potentials found a form over 0.05 eV lower, in the bulk or at the boundary, in none of 40 random cases, and on the faces in 1 of 40. This sort passed its lab check, of the sign of a guest's effect on cohesion in metals. Most of those measurements are loose, and the size of the change is unchecked."}], "members": [{"member": "Al", "r²SCAN": -1.57, "PBEsol": -1.21, "RPBE": -1.4}, {"member": "Ni"}, {"member": "Cu", "r²SCAN": -2.04, "PBEsol": -1.91, "RPBE": -1.7}, {"member": "Au", "r²SCAN": -0.96, "PBEsol": -0.97, "RPBE": -0.72}]}]}